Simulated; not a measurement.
{"formula": "La5Sn2As", "space_group": "I4/mcm", "property": "magnetic ground state among collinear orders", "method": {"name": "r²SCAN", "program": "dft", "known_error": "On metals with no moment on V to Ni or in an f shell in our tests, it told rightly whether a magnet has a net moment or is an antiferromagnet in 4 of 7, gave moments to 7 of 18 that have no magnetic order, and made weak magnets' moments several times too large. Its competing phases and elements may have used any of our builds. Put on one zero, their energies agreed within 0.13 meV per atom in nine of ten, but about one magnetic run in fifty ended in another state."}, "notes": ["The moments are spins alone, and a site's is that within a sphere whose radius is about 0.4 of its atom's shortest bond.", "A label such as La1 counts that element's sites, in the structure's order.", "The values with spin–orbit coupling rest on a further run, with no atom moved and the spins started along c. All the others leave it out.", "The polarisation is averaged over about 0.1 eV.", "r²SCAN can give a metal moments that are too large, or that the real one lacks, and can choose the wrong order."], "caution": "Some of these results are doubtful; see the notes after them.", "structure": {"cell": {"a": 8.453, "c": 14.065}, "sites": [["La", "4c", 0, 0, 0], ["La", "16l", 0.1684, 0.6684, 0.1542], ["Sn", "8h", 0.3706, 0.8706, 0], ["As", "4a", 0, 0, 0.25]], "relaxed_in": "r²SCAN", "starting_structure": "a guess, made by putting other elements into a known structure and scaling its cell"}, "values": {"magnetic_order": "ferromagnetic", "kind_of_order_is_decided_in_this_method": false, "net_moment_μB_per_formula_unit": 3.04, "magnetisation_T": 0.14, "site_moments_μB": {"La1": 0.34, "La2": 0.26, "Sn": -0.04, "As": -0.03}, "spin_polarisation_at_fermi_level_percent": 25, "with_spin_orbit": {"sizes_of_spin_moments_μB": {"La": 0.27}, "net_spin_moment_μB_per_formula_unit": 3.06}, "without_it_on_the_same_k_points": {"sizes_of_spin_moments_μB": {"La": 0.27}, "net_spin_moment_μB_per_formula_unit": 3.06}, "list_of_orders": [{"order": "parallel spins", "energy_meV_per_magnetic_atom": 0}, {"order": "spins opposed in all of the La2–La2 pairs at 3.33 Å (0.2 μB on only 4/5 of the La)", "energy_meV_per_magnetic_atom": 0.8}, {"order": "parallel spins (0.1 μB on La)", "energy_meV_per_magnetic_atom": 11.5}]}, "ground_state": {"method": "r²SCAN", "program": "dft", "energy_above_hull_meV_per_atom": 125}, "notes_on_the_results": {"notes": ["By their coarse meshes of k-points, the list's energies can be several meV off.", "The magnetic order is undecided, since the lowest states are too close to rank with confidence. One of them has opposed spins and no net moment, and the values are for another.", "This is the lowest state found from 16 collinear starts. The list's distances and energies, per La, are from rougher runs with fewer k-points, on the structure relaxed from parallel spins. With the two compared states relaxed and with the full k-points, the best other state lies 0.1 meV per La higher. The list leaves out further states, from +15.1 up."]}}